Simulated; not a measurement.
{"formula": "CaBiO(PO4)", "space_group": "P-1", "property": "lattice thermal conductivity", "of": {"temperature_K": 300}, "method": {"name": "the phonons' Boltzmann equation with three-phonon, four-phonon and isotope scattering, and wave-like tunnelling between branches, on forces from r²SCAN", "program": "The DFT code, phono3py 4.13 and FourPhonon 1.3, with our own scripts for the force constants", "known_error": "In our test of r²SCAN near 300 K on 44 crystals that are bonded in three dimensions, it lay typically 13% above single crystals' measured values and 50% above polycrystals', and one in ten was off by a factor of 2."}, "notes": ["The crystal is taken as perfectly ordered, and any mixing of its elements on one kind of site, as in a solid solution, would usually lower the conductivity, and greatly if their masses differ widely.", "The conductivity is a mean over directions, for the perfect lattice as it is at 0 K, whether or not that survives to this temperature.", "The force constants were fitted to the forces in 142 randomly displaced supercells, with Born charges found by perturbation theory with r²SCAN.", "The strongest bonds set the cubic forces' share, which says little of a loosely held atom.", "The carriers' medians are weighted by the heat that each mode carries, and that of the free path needn't be the product of the other two. These medians follow whichever modes still carry the heat, so more scattering can raise them.", "Branches are counted from the lowest at each wavevector.", "The phonons' mesh has 441 wavevectors, and a listed mode's share of the heat is that of all its equivalent wavevectors together. The modes nearest Γ also stand for the longer waves that the mesh misses, so their shares, and those of the lowest frequencies, depend on the mesh.", "Tunnelling between branches is in the conductivity, and is left out of the shares of the heat and of the medians.", "Wavevectors q are in the reciprocal axes of the conventional cell.", "The vibrations are calculated without spin–orbit coupling, which can shift them with such heavy atoms.", "The remaining notes are on the crystal's structure and ground state.", "With spin–orbit coupling a gap in r²SCAN is usually too narrow, so it needn't be nearer the real one than the gap without."], "values": {"conductivity_W_per_m_K": 2.7, "conductivity_by_axis_W_per_m_K": {"a": 2.8, "b": 2.4, "c": 2.8}, "principal_conductivities_W_per_m_K": [2.1, 2.9, 3.2], "isotopically_pure_conductivity_W_per_m_K": 2.7, "conductivity_in_100_nm_grains_W_per_m_K": 2.1, "conductivity_by_axis_within_one_100_nm_grain_W_per_m_K": {"a": 2.1, "b": 1.9, "c": 2.2}, "frequency_below_which_heat_is_carried_in_100_nm_grains_cm-1": {"50%": 50, "90%": 238}, "percent_of_heat_by_the_lowest_three_branches_in_100_nm_grains": 73, "lattice_thermal_diffusivity_mm2_per_s": 1.3, "isochoric_heat_capacity_MJ_per_m3_K": 2.14, "heat_carriers": {"median_free_path_nm": 25, "median_speed_km_per_s": 2.4, "median_lifetime_ps": 8.9, "percent_of_heat_capacity_that_carries_half_the_heat": 0.84}, "frequency_below_which_heat_is_carried_cm-1": {"50%": 42, "90%": 178}, "percent_of_heat_by_frequency_cm-1": {"0 to 50": 61, "50 to 100": 23, "100 to 150": 5, "150 to 200": 3, "200 to 250": 2, "250 to 300": 2, "300 to 350": 1, "over 350": 4}, "percent_of_heat_by_branch": {"1": 31, "2": 30, "3": 19, "4": 2, "5": 2, "6": 1, "7 to 48": 15}, "modes_that_carry_the_most_heat": [{"branch": 2, "at": "q = (0, 0, 1/7)", "equivalent_wavevectors": 2, "frequency_cm-1": 24, "speed_km_per_s": 3.8, "lifetime_ps": 33, "percent_of_heat": 2.9}, {"branch": 2, "at": "q = (1/9, 0, 0)", "equivalent_wavevectors": 2, "frequency_cm-1": 21, "speed_km_per_s": 2.7, "lifetime_ps": 64, "percent_of_heat": 2.7}, {"branch": 2, "at": "q = (1/9, 0, −1/7)", "equivalent_wavevectors": 2, "frequency_cm-1": 24, "speed_km_per_s": 3.0, "lifetime_ps": 45, "percent_of_heat": 2.5}, {"branch": 1, "at": "q = (0, 1/7, −1/7)", "equivalent_wavevectors": 2, "frequency_cm-1": 13, "speed_km_per_s": 2.7, "lifetime_ps": 51, "percent_of_heat": 2.4}, {"branch": 3, "at": "q = (1/9, 0, 0)", "equivalent_wavevectors": 2, "frequency_cm-1": 33, "speed_km_per_s": 4.4, "lifetime_ps": 18, "percent_of_heat": 2.1}, {"branch": 3, "at": "q = (0, 1/7, 0)", "equivalent_wavevectors": 2, "frequency_cm-1": 37, "speed_km_per_s": 4.4, "lifetime_ps": 17, "percent_of_heat": 2.0}, {"branch": 2, "at": "q = (0, 1/7, 0)", "equivalent_wavevectors": 2, "frequency_cm-1": 24, "speed_km_per_s": 3.0, "lifetime_ps": 30, "percent_of_heat": 1.7}, {"branch": 3, "at": "q = (0, 0, 1/7)", "equivalent_wavevectors": 2, "frequency_cm-1": 38, "speed_km_per_s": 4.7, "lifetime_ps": 12, "percent_of_heat": 1.5}], "heat_capacity_weighted_anharmonic_linewidth_percent_of_frequency": 3.0, "cubic_forces_at_classical_thermal_displacements_percent_of_harmonic": 13, "four_phonon_percent_of_heat_carrying_phonons_scattering": 12, "tunnelling_percent_of_conductivity": 11}, "structure": {"cell": {"a": 5.569, "b": 6.676, "c": 6.923, "alpha": 106.25, "beta": 108.14, "gamma": 101.09}, "sites": [["Ca", "2i", 0.1677, 0.1047, 0.3208], ["Bi", "2i", 0.3918, 0.7286, 0.9488], ["P", "2i", 0.2009, 0.6671, 0.3808], ["O", "2i", 0.0202, 0.2307, 0.6075], ["O", "2i", 0.0869, 0.4234, 0.2302], ["O", "2i", 0.2484, 0.9991, 0.9628], ["O", "2i", 0.3775, 0.8036, 0.2984], ["O", "2i", 0.39, 0.6886, 0.6078]], "relaxed_in": "r²SCAN", "starting_structure": "a guess, made by putting other elements into another crystal's structure, and relaxing or resizing it with learned potentials"}, "ground_state": {"method": "r²SCAN", "program": "dft", "energy_above_hull_meV_per_atom": 0, "magnetic_order": "none"}, "notes_on_the_results": {"notes": ["The direction of the lowest principal value lies 33° from b.", "The conductivity would be 14% higher without four-phonon scattering, and unchanged in the relaxation-time approximation.", "Our own correction for the longest sound waves, which phono3py's mesh samples poorly, gives 14% of the conductivity.", "The grains' walls are taken to scatter every phonon. The conductivity in grains includes 0.30 W/(m K) of tunnelling, which was calculated again with the walls' scattering added to the modes' widths. The values by axis within one grain include tunnelling.", "Tunnelling isn't calculated again for the mean values without four-phonon scattering and with one isotope of each element, but is held at 0.29 W/(m K).", "By the fitted force constants, the lowest optical mode at Γ is 77 cm⁻¹, moving the atoms mostly along c, with 86% of its kinetic energy on Bi; and the lowest mode of the waves that double the cell, at q = (0, 1/2, 1/2), is 34 cm⁻¹, with 70% of its kinetic energy on Bi and 16% on O. Under 40 cm⁻¹ the fit can be off by tens of cm⁻¹, and can hide a weak instability. A mode can be low because its atoms are heavy, so these shares needn't show which atom is held most loosely.", "A separate calculation of its harmonic spectrum, by frozen waves, found no imaginary mode at its own wavevectors.", "The remaining notes are on the crystal's structure and ground state.", "Without spin–orbit coupling, a wide gap in r²SCAN of an oxide of Bi is typically within about 10% of the measured edge of absorption."]}, "run_times": {"this_property": ["Drawing of randomly displaced supercells: 2 s on 4 vCPUs (Intel Xeon).", "r²SCAN single point, 80 runs: from 6 s (64 atoms, 6 k-points) to 17 s (80 atoms, 6 k-points) on 16 vCPUs (AMD EPYC), summing to 16 min.", "r²SCAN single point, 66 runs: from 13 s (48 atoms, 4 k-points) to 29 s (64 atoms, 4 k-points) on 4 vCPUs (AMD EPYC), summing to 25 min.", "r²SCAN DFPT permittivity and Born charges with their ground state (16 atoms, 48 k-points, further k-points of its own for the field's response): 18 s on 16 vCPUs (AMD EPYC).", "phono3py and FourPhonon, phonon Boltzmann transport with three-phonon scattering and randomly sampled four-phonon processes, after a fit of force constants to given forces (16 atoms, 441 three-phonon q-points): 12 min on 16 vCPUs (AMD EPYC).", "Together these used 9.1 vCPU-hours."]}}